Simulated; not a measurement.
{"material": "amorphous Si₈₆Sc₁₄ oxide", "family": "silicate, aluminate and oxynitride glasses", "design": {"Al": 0, "Mg": 0, "Sr": 0, "La": 0, "Y": 0, "Sc": 14, "Ta": 0, "Ti": 0, "nitrogen": 0}, "nominal_atomic_percent": {"Si": 29.35, "Sc": 4.78, "O": 65.87}, "method": "One small cell of this glass, which a learned potential quenched from the melt. r²SCAN in the DFT code relaxed the atoms without spin, in a cell whose volume the potential had set, and HSE06 was run on the result. A gap lies between a cell's highest filled and lowest empty levels at Γ, so tail and defect states count. The formation energy is from the elements' crystals and O₂ and N₂ molecules, with no correction. The quench is many orders of magnitude faster than any real melt's, and the glass has no hydrogen or pores, so a deposited film may be denser or lighter. This composition may crystallise or unmix when it is really melted.", "check_against_measurements": "None of these values has been checked against measurements.", "atoms_in_the_cell": {"O": 52, "Sc": 4, "Si": 23}, "shows_crystalline_order": false, "formation_energy_ev_per_atom": -3.009, "r2scan_gap_ev": 5.08, "hse06_gap_ev": 6.261, "relaxation": {"converged": true, "steps": 8, "energy_change_ev": -0.094, "largest_force_left_ev_per_angstrom": 0.023}, "structure_from_the_learned_potential": {"cubic_cell_side_angstrom": 10.568, "positions_angstrom": {"O": [[8.443, 2.986, 6.231], [6.647, 2.222, 7.851], [4.096, 9.344, 0.657], [9.386, 2.813, 1.126], [7.419, 0.302, 6.142], [8.978, 6.389, 10.245], [2.516, 7.277, 0.036], [4.647, 0.218, 4.355], [6.081, 1.877, 2.613], [6.562, 2.3, 10.535], [8.768, 1.745, 9.347], [4.159, 9.793, 6.805], [7.783, 4.21, 9.229], [1.401, 3.395, 2.776], [0.691, 0.217, 8.068], [7.85, 7.981, 5.808], [5.292, 5.799, 3.222], [0.232, 7.702, 4.252], [0.12, 4.716, 5.785], [8.357, 5.525, 5.192], [6.488, 8.928, 7.71], [2.116, 4.673, 10.078], [2.682, 0.414, 9.654], [3.071, 5.462, 1.847], [10.35, 4.734, 8.767], [9.481, 3.304, 3.955], [8.716, 0.141, 0.891], [2.186, 6.698, 5.633], [2.455, 9.246, 4.808], [4.386, 8.091, 8.949], [10.52, 10.559, 2.73], [5.0, 6.736, 0.674], [9.052, 6.073, 2.367], [1.452, 2.611, 8.664], [6.058, 2.291, 5.221], [10.006, 8.359, 1.155], [9.054, 9.439, 7.629], [5.14, 0.033, 9.185], [4.781, 8.152, 4.829], [2.074, 4.87, 7.493], [0.561, 5.891, 1.138], [3.924, 2.656, 3.62], [10.157, 0.19, 5.649], [8.342, 6.215, 7.72], [0.416, 1.093, 10.55], [4.304, 1.481, 0.785], [5.991, 6.001, 6.278], [2.681, 4.432, 4.925], [1.71, 1.951, 4.891], [5.208, 4.058, 1.216], [8.339, 9.014, 2.988], [0.74, 8.577, 6.696]], "Sc": [[0.029, 1.318, 4.147], [4.533, 6.249, 4.947], [8.901, 7.43, 3.934], [10.208, 4.124, 2.245]], "Si": [[8.868, 5.362, 8.996], [9.226, 4.099, 5.331], [4.043, 7.865, 10.529], [2.418, 3.066, 3.992], [7.702, 9.388, 6.784], [4.999, 9.367, 8.128], [1.671, 5.161, 5.974], [10.466, 9.944, 6.983], [5.18, 1.704, 3.972], [4.07, 0.206, 10.41], [9.432, 1.456, 0.255], [7.162, 1.921, 6.345], [4.037, 9.517, 5.18], [7.514, 6.404, 6.365], [9.721, 6.786, 1.05], [1.312, 1.1, 9.228], [5.54, 2.471, 1.185], [9.399, 9.689, 1.974], [1.376, 8.123, 5.283], [2.111, 5.83, 0.618], [7.414, 2.627, 9.227], [1.316, 4.199, 8.759], [4.724, 5.508, 1.762]]}}, "structure_relaxed_by_dft": {"cubic_cell_side_angstrom": 10.568, "positions_angstrom": {"O": [[8.464, 2.982, 6.223], [6.65, 2.235, 7.861], [4.07, 9.338, 0.632], [9.449, 2.813, 1.103], [7.442, 0.313, 6.172], [8.938, 6.388, 10.268], [2.526, 7.273, 10.54], [4.649, 0.214, 4.382], [6.053, 1.865, 2.62], [6.579, 2.311, 0.003], [8.762, 1.773, 9.349], [4.185, 9.768, 6.816], [7.742, 4.228, 9.246], [1.414, 3.455, 2.806], [0.725, 0.263, 7.974], [7.887, 7.99, 5.813], [5.229, 5.755, 3.25], [0.235, 7.725, 4.266], [0.112, 4.722, 5.756], [8.347, 5.529, 5.191], [6.52, 8.921, 7.708], [2.113, 4.669, 10.071], [2.694, 0.412, 9.598], [3.041, 5.498, 1.831], [10.315, 4.694, 8.809], [9.469, 3.304, 3.936], [8.697, 0.165, 0.889], [2.206, 6.686, 5.606], [2.461, 9.242, 4.842], [4.433, 8.07, 8.946], [10.541, 0.042, 2.676], [4.986, 6.74, 0.705], [9.071, 6.122, 2.373], [1.452, 2.619, 8.649], [6.074, 2.286, 5.224], [10.006, 8.389, 1.12], [9.081, 9.444, 7.672], [5.156, 0.013, 9.189], [4.793, 8.145, 4.828], [2.019, 4.907, 7.502], [0.543, 5.906, 1.092], [3.905, 2.639, 3.65], [10.128, 0.033, 5.596], [8.375, 6.207, 7.72], [0.403, 1.04, 10.494], [4.295, 1.476, 0.765], [6.002, 6.025, 6.301], [2.704, 4.401, 4.981], [1.654, 1.94, 4.897], [5.15, 4.046, 1.231], [8.385, 9.046, 2.996], [0.771, 8.531, 6.738]], "Sc": [[10.548, 1.264, 4.172], [4.532, 6.257, 4.98], [8.913, 7.472, 3.936], [10.233, 4.126, 2.239]], "Si": [[8.852, 5.364, 9.02], [9.216, 4.108, 5.301], [4.052, 7.856, 10.515], [2.392, 3.057, 4.029], [7.741, 9.396, 6.8], [5.029, 9.353, 8.134], [1.66, 5.163, 5.966], [10.489, 9.897, 6.982], [5.173, 1.697, 3.989], [4.065, 0.197, 10.388], [9.444, 1.452, 0.235], [7.17, 1.928, 6.36], [4.044, 9.506, 5.196], [7.527, 6.416, 6.37], [9.718, 6.817, 1.047], [1.317, 1.098, 9.185], [5.514, 2.466, 1.194], [9.419, 9.719, 1.951], [1.386, 8.117, 5.302], [2.091, 5.852, 0.588], [7.407, 2.644, 9.243], [1.294, 4.2, 8.765], [4.683, 5.505, 1.775]]}}, "run_times": ["a learned potential's quench at 7 K/ps in LAMMPS, 4 melts to a run, 4 runs (399 to 401 atoms): 3,362 to 3,665 s each on 4 vCPUs (AMD EPYC).", "a learned potential's quench of 6 small cells in LAMMPS (79 atoms): 285 s on 4 vCPUs (AMD EPYC).", "r²SCAN relaxation, 6 runs (79 to 82 atoms): 41 to 97 s each on 16 vCPUs (AMD EPYC, Intel Xeon).", "r²SCAN single point, 6 runs (79 to 82 atoms): 6 to 11 s each on 16 vCPUs (AMD EPYC).", "HSE06 single point, 6 runs (79 to 82 atoms): 19 to 23 s each on 16 vCPUs (AMD EPYC, Intel Xeon)."]}